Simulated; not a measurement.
{"formula": "K4In2S5", "space_group": "P-1", "property": "Bader charges", "method": {"name": "r²SCAN+rVV10, with Bader's analysis of the density", "program": "our DFT code", "known_error": "In our tests on over 100 crystals, our DFT code's and VASP's mean charges of an element differed by 0.01 e in the median, and by about 0.3 e at most, in perchlorates, where our DFT code's match a calculation with all the electrons."}, "notes": ["Sites are numbered by element in the order of the structure's list, and are given only where an element's atoms differ by 0.05 e or more.", "A Bader charge is not an oxidation state: in a salt it's usually smaller, and in an alloy it also counts how the atoms share the space.", "Our own script averages the atoms' charges, and gives any maximum of the density on a bond between two like atoms of a non-metal or metalloid to those atoms.", "The remaining notes are on the crystal's structure and ground state.", "The gap in r²SCAN+rVV10 is typically 20 to 30% too narrow, by our tests."], "values": {"mean_charges_e": {"K": 0.82, "In": 1.28, "S": -1.17}, "charges_of_unlike_sites_e": {"S1": -1.23, "S2": -1.21, "S3": -1.14, "S4": -1.15, "S5": -1.12}, "mean_basin_volumes_Å3": {"K": 22.3, "In": 18.9, "S": 37.6}}, "structure": {"cell": {"a": 7.407, "b": 8.938, "c": 10.578, "alpha": 72.93, "beta": 70.67, "gamma": 87.13}, "sites": [["K", "2i", 0.0028, 0.2913, 0.4124], ["K", "2i", 0.0352, 0.6903, 0.0467], ["K", "2i", 0.2847, 0.9689, 0.1666], ["K", "2i", 0.3837, 0.3198, 0.5852], ["In", "2i", 0.3764, 0.9047, 0.6754], ["In", "2i", 0.4714, 0.5126, 0.1591], ["S", "2i", 0.2356, 0.6127, 0.3267], ["S", "2i", 0.247, 0.0266, 0.8572], ["S", "2i", 0.2762, 0.0319, 0.4632], ["S", "2i", 0.2886, 0.6195, 0.7342], ["S", "2i", 0.3158, 0.3343, 0.0778]], "relaxed_in": "r²SCAN+rVV10", "starting_structure": "a guess, made by putting other elements into another crystal's structure, and relaxing or resizing it with learned potentials"}, "ground_state": {"method": "r²SCAN+rVV10", "program": "our DFT code", "energy_above_hull_meV_per_atom": 3, "magnetic_order": "none"}, "run_times": {"this_property": ["Our DFT code, r²SCAN+rVV10 single point with Bader charges (22 atoms, 72 k-points): 44 s on 16 vCPUs (Intel Xeon)."]}}